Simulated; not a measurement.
{"material": "R-3m Pt₂Te₃(0001) on R-3m CuAlO₂(01-12)", "family": "metals on semiconductors and insulators", "design": {"substrate": "CuAlO2", "film": "Pt2Te3", "fit": 1}, "method": "One abrupt interface between two stoichiometric slabs in vacuum, at 0 K, with the film strained to the substrate. Indices are on the axes of each space group's standard setting. Each crystal was relaxed beforehand in r²SCAN+rVV10 in VASP. The learned potential PET-MAD ranked its faces and endings, and with D3 chose the arrangement, and but for magnetic metals and some other magnets set the film's thinning and inner displacements and each slab's far face, which DFT holds as they are. r²SCAN+rVV10 in our DFT code (PAW, 480 eV, dipole correction) relaxed up to 6 Å on each side of the interface, and the same atoms of each slab alone, for up to three pairs of endings. The values are those of the pair with the highest work of separation less the cost of its two cuts, which is the potential's less what the bare slabs gain in DFT. Band edges are those of the unstrained bulk crystals in HSE06, plus any spin–orbit shift from r²SCAN in VASP, lined up by the atoms' potentials in each slab's middle, and followed to the interface along any field there.", "check_against_measurements": {"summary": "The barriers were compared with published measurements on 249 pairs, whatever face was measured and with a pair's two barriers related by its measured gap, and were 0.45 eV off for electrons and 0.53 for holes (root mean square), with the largest misses on wide gaps. Their differences between two substrates under one metal beat predicting none, though for electrons only narrowly without the gaps of over 5 eV, but those between two metals on one substrate didn't: they were 0.44 eV off against 0.38, though 70% of those measured at 0.2 eV or more had the right sign. The works were compared with those of 62 pairs, mostly from liquid drops on ceramics or glass and then raised by 28% (the median by which the solid metals' calculated surface energies exceed their liquids' measured surface tensions), and were 0.76 J/m² too high on average, most of all on nitrides, SiC and diamond, and their differences were worse than predicting none (1.04 against 0.54 J/m²). The dipole is unchecked. Where two metals' barriers were calculated to differ by 0.65 eV or more, the measured difference was typically a third of that, so a ranking of metals is the calculation's, and may not hold in real contacts. The 25 electron barriers that were calculated at 0.6 eV or less, with 1.5 eV or more for holes, were 0.5 eV too low on average. About a fifth of the library was added after this comparison: most of its magnets, ordered alloys and semimetals, every crystal of over 24 atoms, and those with Pr, Nd or a noble gas. Eleven electron barriers with those metals, seven of them Cr's, were then 0.77 eV off, or 0.43 without Cr on BN, which was 2.2 eV too low. Three more were stopped unfinished.", "properties": {"electron barrier": {"bar": "missed, with an error in a change of substrate of 0.63 eV, against a bar of 0.40 and 1.31 for predicting no change", "least_change_taken_as_resolved": "0.65 eV"}, "hole barrier": {"bar": "missed, with an error in a change of substrate of 0.80 eV, against a bar of 0.40 and 1.71 for predicting no change", "least_change_taken_as_resolved": "0.8 eV"}}, "failed": {"a barrier's change between two metals on one substrate": "an error of 0.44 eV, against a bar of 0.40 and 0.38 for predicting no change", "work of separation": "an error in a change of 1.04 J/m², against a bar of 0.45 and 0.54 for predicting no change"}}, "known_limit": "Against measurements of liquid metals on crystals with a gap, this method's works of separation did worse than predicting no change. They are those of ideal, clean faces, and can be many times the measured ones, above all on diamond, SiC and nitrides. Our DFT code often warns that a k-mesh, which is shifted off Γ, lacks the crystal's symmetry. For 107 bulk crystals with that warning, the HSE06 gaps were within 0.1 eV of VASP's. Its effect on the slabs is untested.", "warnings": ["Nothing tests how far the two crystals would react in time, or whether this interface could be grown. Other faces, endings or oxygen contents can give very different values."], "substrate": {"formula": "CuAlO2", "space_group": "R-3m", "lattice_lengths_A": [2.834, 2.834, 16.945], "face": "(01-12)", "cells_in_the_ending": 1, "outer_planes_before_relaxing": "O, CuAl at 0.5 Å, O at 1.0 Å, O at 2.4 Å", "on_the_relaxed_bare_face": "each element's outermost atom lies at a depth of 0.0 Å for O, 0.5 Å for Cu and 0.6 Å for Al", "hse06_gap_eV": 3.5, "r2scan_rvv10_gap_without_spin_orbit_coupling_eV": 2.24, "spin_orbit_coupling_included": true, "bare_ionisation_energy_eV": 5.93, "bare_electron_affinity_eV": 2.43}, "film": {"formula": "Pt2Te3", "space_group": "R-3m", "lattice_lengths_A": [4.014, 4.014, 51.778], "face": "(0001)", "cells_in_the_ending": 1, "outer_planes_before_relaxing": "Te, Pt at 1.4 Å, Te at 2.7 Å", "on_the_relaxed_bare_face": "each element's outermost atom lies at a depth of 0.0 Å for Te and 1.4 Å for Pt", "note": "The lattice lengths are the unstrained crystal's, and the bare levels the strained film's.", "bare_work_function_eV": 4.67}, "fit": "6 cells of Pt₂Te₃(0001) on 5 of CuAlO₂(01-12), with [1-210] along [4-3-11], in 83.3 Å² and 220 atoms; the film is strained by +2.5% and −2.8% in the plane and +0.8% along its normal", "values": {"electron_barrier_eV": 2.13, "hole_barrier_eV": 1.37, "work_of_separation_J_per_m2": 0.42, "shortest_distance_across_A": 2.97, "interface_dipole_eV": 0.11}, "standard_errors": {}, "definitions": {"electron_barrier_eV": "The substrate's conduction edge less the Fermi level.", "hole_barrier_eV": "The Fermi level less the substrate's valence edge.", "work_of_separation_J_per_m2": "The energy to part the interface into two relaxed slabs, with the film still strained.", "shortest_distance_across_A": "The shortest distance between an atom of the substrate and one of the film.", "interface_dipole_eV": "How far joining raises the film's levels against the substrate's, from where a common vacuum level puts them."}, "search": ["the learned potential PET-MAD, with D3's dispersion, relaxed 32 placings, and has a work of separation of 0.44 J/m² for this one", "CuAlO₂ ends, before relaxing and in one cell of its face, in O, CuAl at 0.5 Å, O at 1.0 Å, O at 2.4 Å", "Pt₂Te₃ ends, before relaxing and in one cell of its face, in Te, Pt at 1.4 Å, Te at 2.7 Å"], "other_endings": [], "bonding": "shortest distance across 2.97 Å (Te–O, the film's atom first); contacts within 1.17 times their covalent radii and 0.7 Å of both atoms' shortest: Te–Cu 1.2 per nm² at 3.13 Å", "structure": {"cell_A": [[-5.669, 5.881, 0.0], [-8.503, -5.881, 0.0], [0.0, 0.0, 48.0]], "symbols": "O Cu Al O O Cu Al O O Cu Al O O Cu Al O O Cu Al O O Cu Al O O Cu Al O O Cu Al O O Cu Al O O Cu Al O O Cu Al O O Cu Al O O Cu Al O O Cu Al O O Cu Al O O Cu Al O O Cu Al O O Cu Al O O Cu Al O O Cu Al O O Cu Al O O Cu Al O O Cu Al O O Cu Al O O Cu Al O O Cu Al O O Cu Al O O Cu Al O O Cu Al O O Cu Al O O Cu Al O O Cu Al O O Cu Al O O Cu Al O O Cu Al O O Cu Al O O Cu Al O O Cu Al O O Cu Al O O Cu Al O Te Pt Te Te Pt Pt Te Te Pt Te Te Pt Te Te Pt Pt Te Te Pt Te Te Pt Te Te Pt Pt Te Te Pt Te Te Pt Te Te Pt Pt Te Te Pt Te Te Pt Te Te Pt Pt Te Te Pt Te Te Pt Te Te Pt Pt Te Te Pt Te", "substrate_atoms": 160, "positions_from_the_learned_potential_A": [[-9.92, 2.82, 6.51], [-9.92, 1.03, 7.0], [-5.67, -2.09, 7.08], [-4.25, -0.79, 7.42], [-5.67, -2.34, 8.91], [-11.34, 1.75, 9.38], [-4.25, -1.17, 9.35], [-5.67, -0.03, 9.86], [-4.25, -1.63, 11.21], [-9.92, 2.47, 11.72], [-5.67, -0.47, 11.72], [-9.92, 0.68, 12.24], [-5.67, -0.94, 13.56], [-5.67, -2.73, 14.08], [-9.92, 0.21, 14.08], [-11.34, 1.36, 14.6], [-4.25, -0.26, 15.92], [-4.25, -2.05, 16.43], [-11.34, 0.89, 16.43], [-9.92, 2.04, 16.95], [-11.34, 0.42, 18.27], [-5.67, -1.37, 18.79], [-9.92, 1.57, 18.79], [-5.67, -3.15, 19.31], [-9.92, 1.13, 20.66], [-4.25, -0.65, 21.15], [-5.67, -3.6, 21.16], [-4.24, -2.44, 21.62], [-11.35, 1.91, 23.08], [-11.36, 0.11, 23.52], [-4.25, -2.73, 23.47], [-5.66, -1.71, 24.0], [-7.09, 2.82, 6.51], [-7.09, 1.03, 7.0], [-8.5, 3.79, 7.08], [-1.42, -0.79, 7.42], [-8.5, 3.54, 8.91], [-8.5, 1.75, 9.38], [-7.09, 4.71, 9.35], [-2.83, -0.03, 9.86], [-7.09, 4.25, 11.21], [-7.09, 2.47, 11.72], [-2.83, -0.47, 11.72], [-7.09, 0.68, 12.24], [-2.83, -0.94, 13.56], [-8.5, 3.15, 14.08], [-7.09, 0.21, 14.08], [-8.5, 1.36, 14.6], [-1.42, -0.26, 15.92], [-7.09, 3.83, 16.43], [-8.5, 0.89, 16.43], [-7.09, 2.04, 16.95], [-8.5, 0.42, 18.27], [-2.83, -1.37, 18.79], [-7.09, 1.57, 18.79], [-8.5, 2.73, 19.31], [-7.09, 1.13, 20.65], [-1.42, -0.65, 21.14], [-8.5, 2.28, 21.16], [-7.08, 3.44, 21.61], [-8.49, 1.89, 23.08], [-8.51, 0.08, 23.56], [-7.07, 3.17, 23.45], [-2.82, -1.74, 24.01], [-4.25, 2.82, 6.51], [-4.25, 1.03, 7.0], [-5.67, 3.79, 7.08], [-12.76, -0.79, 7.42], [-5.67, 3.54, 8.91], [-5.67, 1.75, 9.38], [-12.76, -1.17, 9.35], [-5.67, 5.85, 9.86], [-4.25, 4.25, 11.21], [-4.25, 2.47, 11.72], [-5.67, 5.41, 11.72], [-4.25, 0.68, 12.24], [-5.67, 4.94, 13.56], [-5.67, 3.15, 14.08], [-4.25, 0.21, 14.08], [-5.67, 1.36, 14.6], [-12.75, -0.26, 15.92], [-4.25, 3.83, 16.43], [-5.67, 0.89, 16.43], [-4.25, 2.04, 16.95], [-5.67, 0.42, 18.27], [-5.67, 4.51, 18.79], [-4.25, 1.57, 18.79], [-5.67, 2.72, 19.3], [-4.25, 1.12, 20.66], [-12.75, -0.65, 21.12], [-5.67, 2.27, 21.15], [-4.25, 3.44, 21.58], [-5.66, 1.9, 23.08], [-5.65, 0.08, 23.55], [-4.26, 3.19, 23.41], [-5.66, 4.19, 23.96], [-9.92, -3.06, 6.51], [-1.42, 1.03, 7.0], [-11.34, -2.09, 7.08], [-9.92, -0.79, 7.42], [-11.34, -2.34, 8.91], [-2.83, 1.75, 9.38], [-9.92, -1.17, 9.35], [-11.34, -0.03, 9.86], [-9.92, -1.63, 11.21], [-9.92, -3.42, 11.72], [-11.34, -0.47, 11.72], [-1.42, 0.68, 12.24], [-11.34, -0.94, 13.56], [-11.34, -2.73, 14.08], [-1.42, 0.21, 14.08], [-2.83, 1.36, 14.6], [-9.92, -0.26, 15.92], [-9.92, -2.05, 16.43], [-2.83, 0.89, 16.43], [-9.92, -3.84, 16.95], [-2.83, 0.42, 18.27], [-11.34, -1.37, 18.79], [-9.92, -4.31, 18.79], [-2.83, 2.72, 19.3], [-1.42, 1.12, 20.66], [-9.92, -0.65, 21.12], [-2.83, 2.27, 21.15], [-9.92, -2.44, 21.59], [-2.84, 1.9, 23.1], [-2.84, 0.08, 23.61], [-9.93, -2.69, 23.42], [-11.36, -1.68, 23.91], [-7.09, -3.06, 6.51], [-7.09, -4.85, 7.0], [-8.5, -2.09, 7.08], [-7.09, -0.79, 7.42], [-8.5, -2.34, 8.91], [-8.5, -4.13, 9.38], [-7.09, -1.17, 9.35], [-8.5, -0.03, 9.86], [-7.09, -1.63, 11.21], [-7.09, -3.42, 11.72], [-8.5, -0.47, 11.72], [-12.75, 0.68, 12.24], [-8.5, -0.94, 13.56], [-8.5, -2.73, 14.08], [-12.75, 0.21, 14.08], [-8.5, -4.52, 14.6], [-7.09, -0.26, 15.92], [-7.09, -2.05, 16.43], [-8.5, -4.99, 16.43], [-7.09, -3.84, 16.95], [-8.5, -5.46, 18.27], [-8.5, -1.37, 18.79], [-7.09, -4.31, 18.79], [-8.5, -3.16, 19.3], [-7.08, -4.75, 20.65], [-7.08, -0.65, 21.13], [-8.5, -3.61, 21.15], [-7.09, -2.43, 21.6], [-8.51, -3.96, 23.07], [-8.48, -5.76, 23.6], [-7.09, -2.69, 23.42], [-8.52, -1.71, 24.0], [-9.84, 1.45, 41.49], [-6.38, -3.74, 40.08], [-11.42, -0.1, 38.7], [-9.85, 1.58, 36.0], [-6.38, -3.6, 34.79], [-4.81, -1.94, 33.32], [-9.85, 1.7, 32.11], [-6.34, -3.49, 29.4], [-11.41, 0.15, 27.99], [-9.83, 1.85, 26.6], [-6.06, 2.43, 41.49], [-8.27, 3.12, 40.08], [-7.64, 0.88, 38.7], [-6.07, 2.56, 36.0], [-8.27, 3.26, 34.79], [-6.7, 4.92, 33.32], [-6.07, 2.68, 32.11], [-8.26, 3.43, 29.42], [-7.66, 1.14, 28.09], [-6.11, 2.78, 26.68], [-10.79, -2.48, 41.49], [-4.49, 4.1, 40.08], [-3.86, 1.86, 38.7], [-10.79, -2.34, 36.0], [-4.49, 4.24, 34.79], [-11.42, 0.02, 33.32], [-10.79, -2.22, 32.11], [-4.51, 4.41, 29.4], [-3.88, 2.12, 28.08], [-10.74, -2.15, 26.73], [-7.01, -1.49, 41.49], [-9.21, -0.8, 40.08], [-8.58, -3.04, 38.7], [-7.01, -1.36, 36.0], [-9.22, -0.66, 34.79], [-7.64, 1.0, 33.32], [-7.01, -1.24, 32.11], [-9.24, -0.54, 29.44], [-8.57, -2.79, 28.09], [-7.02, -1.07, 26.71], [-3.23, -0.51, 41.49], [-5.44, 0.18, 40.08], [-4.81, -2.06, 38.7], [-3.23, -0.38, 36.0], [-5.44, 0.32, 34.79], [-3.86, 1.98, 33.32], [-3.23, -0.26, 32.11], [-5.45, 0.43, 29.44], [-4.8, -1.78, 28.02], [-3.27, -0.05, 26.62], [-7.95, -5.42, 41.49], [-1.66, 1.16, 40.08], [-6.69, 4.8, 38.7], [-7.96, -5.28, 36.0], [-1.66, 1.3, 34.79], [-8.59, -2.92, 33.32], [-7.96, -5.16, 32.11], [-1.66, 1.4, 29.42], [-6.71, 5.08, 27.98], [-7.94, -5.0, 26.58]], "relaxed_positions_A": [[-9.92, 2.82, 6.51], [-9.92, 1.03, 7.0], [-5.67, -2.09, 7.08], [-4.25, -0.79, 7.42], [-5.67, -2.34, 8.91], [-11.34, 1.75, 9.38], [-4.25, -1.17, 9.35], [-5.67, -0.03, 9.86], [-4.25, -1.63, 11.21], [-9.92, 2.47, 11.72], [-5.67, -0.47, 11.72], [-9.92, 0.68, 12.24], [-5.67, -0.94, 13.56], [-5.67, -2.73, 14.08], [-9.92, 0.21, 14.08], [-11.34, 1.36, 14.6], [-4.25, -0.26, 15.92], [-4.25, -2.05, 16.43], [-11.34, 0.89, 16.43], [-9.92, 2.04, 16.95], [-11.34, 0.42, 18.27], [-5.67, -1.37, 18.79], [-9.92, 1.57, 18.79], [-5.67, -3.15, 19.3], [-9.92, 1.13, 20.65], [-4.24, -0.66, 21.14], [-5.66, -3.6, 21.16], [-4.24, -2.44, 21.62], [-11.35, 1.9, 23.07], [-11.35, 0.09, 23.47], [-4.24, -2.74, 23.46], [-5.66, -1.73, 23.98], [-7.09, 2.82, 6.51], [-7.09, 1.03, 7.0], [-8.5, 3.79, 7.08], [-1.42, -0.79, 7.42], [-8.5, 3.54, 8.91], [-8.5, 1.75, 9.38], [-7.09, 4.71, 9.35], [-2.83, -0.03, 9.86], [-7.09, 4.25, 11.21], [-7.09, 2.47, 11.72], [-2.83, -0.47, 11.72], [-7.09, 0.68, 12.24], [-2.83, -0.94, 13.56], [-8.5, 3.15, 14.08], [-7.09, 0.21, 14.08], [-8.5, 1.36, 14.6], [-1.42, -0.26, 15.92], [-7.09, 3.83, 16.43], [-8.5, 0.89, 16.43], [-7.09, 2.04, 16.95], [-8.5, 0.42, 18.27], [-2.83, -1.37, 18.79], [-7.09, 1.57, 18.79], [-8.5, 2.73, 19.31], [-7.09, 1.13, 20.65], [-1.42, -0.66, 21.14], [-8.5, 2.27, 21.16], [-7.08, 3.43, 21.62], [-8.49, 1.87, 23.07], [-8.51, 0.06, 23.53], [-7.08, 3.16, 23.45], [-2.82, -1.75, 24.01], [-4.25, 2.82, 6.51], [-4.25, 1.03, 7.0], [-5.67, 3.79, 7.08], [-12.76, -0.79, 7.42], [-5.67, 3.54, 8.91], [-5.67, 1.75, 9.38], [-12.76, -1.17, 9.35], [-5.67, 5.85, 9.86], [-4.25, 4.25, 11.21], [-4.25, 2.47, 11.72], [-5.67, 5.41, 11.72], [-4.25, 0.68, 12.24], [-5.67, 4.94, 13.56], [-5.67, 3.15, 14.08], [-4.25, 0.21, 14.08], [-5.67, 1.36, 14.6], [-12.75, -0.26, 15.92], [-4.25, 3.83, 16.43], [-5.67, 0.89, 16.43], [-4.25, 2.04, 16.95], [-5.67, 0.42, 18.27], [-5.67, 4.51, 18.79], [-4.25, 1.57, 18.79], [-5.67, 2.72, 19.3], [-4.25, 1.12, 20.65], [-12.76, -0.66, 21.11], [-5.67, 2.27, 21.15], [-4.25, 3.43, 21.58], [-5.66, 1.88, 23.08], [-5.66, 0.07, 23.53], [-4.26, 3.18, 23.39], [-5.66, 4.18, 23.95], [-9.92, -3.06, 6.51], [-1.42, 1.03, 7.0], [-11.34, -2.09, 7.08], [-9.92, -0.79, 7.42], [-11.34, -2.34, 8.91], [-2.83, 1.75, 9.38], [-9.92, -1.17, 9.35], [-11.34, -0.03, 9.86], [-9.92, -1.63, 11.21], [-9.92, -3.42, 11.72], [-11.34, -0.47, 11.72], [-1.42, 0.68, 12.24], [-11.34, -0.94, 13.56], [-11.34, -2.73, 14.08], [-1.42, 0.21, 14.08], [-2.83, 1.36, 14.6], [-9.92, -0.26, 15.92], [-9.92, -2.05, 16.43], [-2.83, 0.89, 16.43], [-9.92, -3.84, 16.95], [-2.83, 0.42, 18.27], [-11.34, -1.37, 18.79], [-9.92, -4.31, 18.79], [-2.83, 2.72, 19.3], [-1.42, 1.12, 20.65], [-9.93, -0.65, 21.11], [-2.83, 2.26, 21.15], [-9.92, -2.44, 21.59], [-2.84, 1.89, 23.09], [-2.83, 0.07, 23.58], [-9.93, -2.7, 23.41], [-11.35, -1.68, 23.89], [-7.09, -3.06, 6.51], [-7.09, -4.85, 7.0], [-8.5, -2.09, 7.08], [-7.09, -0.79, 7.42], [-8.5, -2.34, 8.91], [-8.5, -4.13, 9.38], [-7.09, -1.17, 9.35], [-8.5, -0.03, 9.86], [-7.09, -1.63, 11.21], [-7.09, -3.42, 11.72], [-8.5, -0.47, 11.72], [-12.75, 0.68, 12.24], [-8.5, -0.94, 13.56], [-8.5, -2.73, 14.08], [-12.75, 0.21, 14.08], [-8.5, -4.52, 14.6], [-7.09, -0.26, 15.92], [-7.09, -2.05, 16.43], [-8.5, -4.99, 16.43], [-7.09, -3.84, 16.95], [-8.5, -5.46, 18.27], [-8.5, -1.37, 18.79], [-7.09, -4.31, 18.79], [-8.5, -3.16, 19.3], [-7.08, -4.75, 20.65], [-7.09, -0.65, 21.12], [-8.5, -3.61, 21.15], [-7.09, -2.43, 21.59], [-8.51, -3.98, 23.06], [-8.5, -5.79, 23.53], [-7.09, -2.7, 23.41], [-8.51, -1.73, 23.98], [-9.83, 1.46, 41.5], [-6.36, -3.73, 40.1], [-11.4, -0.09, 38.72], [-9.83, 1.59, 36.01], [-6.37, -3.59, 34.81], [-4.79, -1.93, 33.33], [-9.83, 1.72, 32.12], [-6.35, -3.48, 29.45], [-11.42, 0.15, 28.05], [-9.84, 1.84, 26.67], [-6.05, 2.44, 41.5], [-8.25, 3.13, 40.1], [-7.62, 0.89, 38.72], [-6.05, 2.57, 36.01], [-8.26, 3.27, 34.81], [-6.68, 4.94, 33.33], [-6.05, 2.7, 32.12], [-8.27, 3.43, 29.45], [-7.65, 1.14, 28.12], [-6.1, 2.77, 26.71], [-10.77, -2.46, 41.5], [-4.47, 4.11, 40.1], [-3.84, 1.87, 38.72], [-10.78, -2.33, 36.01], [-4.48, 4.25, 34.81], [-11.4, 0.03, 33.33], [-10.77, -2.21, 32.12], [-4.51, 4.4, 29.44], [-3.87, 2.11, 28.11], [-10.75, -2.14, 26.76], [-6.99, -1.48, 41.5], [-9.2, -0.79, 40.1], [-8.57, -3.03, 38.72], [-7.0, -1.35, 36.01], [-9.2, -0.65, 34.81], [-7.62, 1.01, 33.33], [-6.99, -1.23, 32.12], [-9.24, -0.53, 29.48], [-8.57, -2.79, 28.13], [-7.02, -1.08, 26.75], [-3.21, -0.5, 41.5], [-5.42, 0.19, 40.1], [-4.79, -2.05, 38.72], [-3.22, -0.37, 36.01], [-5.42, 0.33, 34.81], [-3.84, 1.99, 33.33], [-3.21, -0.25, 32.12], [-5.45, 0.44, 29.47], [-4.8, -1.79, 28.07], [-3.25, -0.08, 26.67], [-7.94, -5.4, 41.5], [-1.64, 1.17, 40.1], [-6.68, 4.81, 38.72], [-7.94, -5.27, 36.01], [-1.64, 1.31, 34.81], [-8.57, -2.91, 33.33], [-7.94, -5.15, 32.12], [-1.66, 1.41, 29.45], [-6.7, 5.07, 28.03], [-7.95, -5.01, 26.64]], "largest_force_eV_per_A": 0.024}, "run_times": ["structure search with the learned potential PET-MAD and D3 (220 atoms): 459 s on 16 vCPUs (AMD EPYC).", "r²SCAN+rVV10 potentials and edges of a bulk crystal in our DFT code (4 atoms): 5 s on 16 vCPUs (AMD EPYC).", "HSE06 band edges of a bulk crystal in our DFT code (4 atoms): 6 s on 16 vCPUs (AMD EPYC).", "r²SCAN+rVV10 relaxation of a slab in our DFT code, 3 runs (60 to 220 atoms): 73 to 318 s each on 16 vCPUs (AMD EPYC, Intel Xeon).", "r²SCAN+rVV10 single point of a slab in our DFT code (220 atoms): 564 s on 60 vCPUs (Intel Xeon).", "r²SCAN+rVV10 single point of a slab in our DFT code, 2 runs (60 to 160 atoms): 80 to 231 s each on 16 vCPUs (AMD EPYC)."]}